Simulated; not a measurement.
{"formula": "EuNb6Cl18", "space_group": "R-3", "property": "a calculation that gave no result", "of": {"calculation": "Bader's analysis"}, "method": {"name": "Bader's analysis, for the crystal as relaxed in r²SCAN+rVV10", "program": "dft"}, "notes": ["The remaining notes are on the crystal's structure and ground state.", "r²SCAN can make the volume of a compound of divalent Eu 5% too small."], "caution": "The crystal's structure or ground state is in some doubt; see the notes after the results.", "structure": {"cell": {"a": 9.269, "c": 25.642}, "sites": [["Eu", "3a", 0, 0, 0], ["Nb", "18f", 0.0343, 0.2004, 0.5476], ["Cl", "18f", 0.0416, 0.2646, 0.9379], ["Cl", "18f", 0.0392, 0.2294, 0.3911], ["Cl", "18f", 0.0651, 0.247, 0.1668]], "relaxed_in": "r²SCAN+rVV10", "starting_structure": "a guess, made by putting other elements into another crystal's structure, and relaxing or resizing it with learned potentials"}, "ground_state": {"method": "r²SCAN+rVV10", "program": "dft", "energy_above_hull_meV_per_atom": 33, "magnetic_order": "ferrimagnetic", "kind_of_order_is_decided_in_this_method": false}, "notes_on_the_results": {"notes": ["The DFT code has no result, since this run didn't finish.", "The remaining notes are on the crystal's structure and ground state.", "The magnetic order is undecided, since the lowest states are too close to rank with confidence.", "A non-collinear magnetic order, of which none was calculated, is likely to be lower.", "The ground state's Fermi level lies less than 0.1 eV above a gap of about 0.4 eV, with 2 electrons between them for every 50 atoms, and about 0.2 eV below a gap of about 0.8 eV, with 4 holes between them for every 50 atoms. r²SCAN puts europium's filled 4f states too high, which often closes a gap, and then makes its magnetic order unreliable. In that functional the crystal's electrons nearly fill whole bands, so the real one may well be a semiconductor.", "r²SCAN+rVV10 can choose the wrong magnetic order in a metal."]}, "run_times": {"this_calculation": ["r²SCAN+rVV10 single point with Bader charges, with its SCF unconverged, 2 runs (50 atoms, 128 k-points, spin-polarised): 40 to 94 min each on 32 vCPUs (Intel Xeon).", "r²SCAN+rVV10 single point with Bader charges, out of memory (50 atoms, 128 k-points, spin-polarised): 4 s on 32 vCPUs (Intel Xeon).", "Together these used 71 vCPU-hours."]}}